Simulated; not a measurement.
{"series": "Wet etching by OH⁻, with 3 further water molecules: M(OH)–H with two M′H₃ groups", "what_changes": "the elements M and M′", "about": "These values are gathered from the members' own records, and the series may have further members that aren't given here. A pair of members is compared in the methods that have both. The methods disagree on it if two put it in opposite orders, each by more than any stated margin, and it's otherwise too close to tell if one is within that margin. Signs are counted likewise. A percentage is null where the mean size is within the margin. Agreement between methods doesn't show that they're right.", "quantities": [{"quantity": "the free-energy barrier at 25 °C, in kJ/mol, as the largest rise from the separate reactants, their complex or an intermediate", "methods_and_checks": ["Each cluster is a free molecule, whose name gives the bond that breaks after a dash, or as atoms 1 and 2 of its SMILES, and one step's rate isn't a film's etch rate. The functionals' values are def2-TZVPD single points by PySCF 2.15.1, in SMD water unless another continuum is named, on B3LYP-D4's structures, which a learned potential proposed, and with B3LYP-D4's vibrations. Any CCSD(T) is Psi4 1.11's DLPNO, with MP2's correction to the basis limit and ωB97M-V's solvation. The separate reactants are the cluster alone, and the etchant with its waters, each at 1 mol/L but for water, which is pure. Every method's barrier is along the path whose top is the lowest found by ωB97M-V, though it may start from a minimum beside that path, and every method's highest free energy is on that same path, which needn't be the lowest by the other methods. These calculations missed their check against measurements. ωB97M-V's barriers are 13 kJ/mol (17%) off on average for molecules in water, and order 49 of 53 clearly different pairs rightly, but its differences are about as far off as the measured ones are large. Against films' etch rates it's 27 kJ/mol (30%) off for Si, Ge and their compounds, and 44 (54%) too low for metals' oxides. It orders only 24 of 35 clear pairs of films rightly, and wrongly makes nitride faster than silica in dilute HF, and Ge slower than Si in H₂O₂.", "Water's own path also runs in such a bath, so a barrier above water's doesn't mean that this etchant slows the step."], "members": [{"member": "Si(SiH₃)₂(OH)–H", "note": "Associative. Its record lists a doubt.", "ωB97M-V": 50.2, "PBE0-D3(BJ)": 54.1, "r²SCAN-D4": 51.2, "LC-ωPBE-D3(BJ)": 55.3, "CCSD(T)": 64.7, "ωB97M-V in C-PCM": 48.2}, {"member": "Si(GeH₃)₂(OH)–H", "note": "Associative.", "ωB97M-V": 57.9, "PBE0-D3(BJ)": 62.9, "r²SCAN-D4": 58.6, "LC-ωPBE-D3(BJ)": 62.5, "ωB97M-V in C-PCM": 52.5}, {"member": "Ge(SiH₃)₂(OH)–H", "note": "Associative. Its record lists a doubt.", "ωB97M-V": 97.1, "PBE0-D3(BJ)": 100.9, "r²SCAN-D4": 93.9, "LC-ωPBE-D3(BJ)": 107.3, "ωB97M-V in C-PCM": 90.2}, {"member": "Ge(GeH₃)₂(OH)–H", "note": "Associative. Its record lists a doubt.", "ωB97M-V": 98.5, "PBE0-D3(BJ)": 100.0, "r²SCAN-D4": 93.5, "LC-ωPBE-D3(BJ)": 107.9, "ωB97M-V in C-PCM": 93.9}], "agreement": {"margin": 4.0, "all methods": {"on_each_member's_sign": {"agree": 4, "disagree": 0}, "on_each_pair's_order": {"agree": 5, "disagree": 0, "too_close_to_tell": 1}}, "PBE0-D3(BJ) against ωB97M-V": {"on_each_member's_sign": {"agree": 4, "disagree": 0}, "on_each_pair's_order": {"agree": 5, "disagree": 0, "too_close_to_tell": 1}, "mean_difference": 3.55, "mean_absolute_difference_as_percent_of_the_mean_size": 4.7, "mean_absolute_difference_in_changes_between_members_as_percent_of_their_mean_size": 5.8}, "r²SCAN-D4 against ωB97M-V": {"on_each_member's_sign": {"agree": 4, "disagree": 0}, "on_each_pair's_order": {"agree": 5, "disagree": 0, "too_close_to_tell": 1}, "mean_difference": -1.62, "mean_absolute_difference_as_percent_of_the_mean_size": 3.3, "mean_absolute_difference_in_changes_between_members_as_percent_of_their_mean_size": 11.9}, "LC-ωPBE-D3(BJ) against ωB97M-V": {"on_each_member's_sign": {"agree": 4, "disagree": 0}, "on_each_pair's_order": {"agree": 5, "disagree": 0, "too_close_to_tell": 1}, "mean_difference": 7.33, "mean_absolute_difference_as_percent_of_the_mean_size": 9.6, "mean_absolute_difference_in_changes_between_members_as_percent_of_their_mean_size": 11.5}, "ωB97M-V in C-PCM against ωB97M-V": {"on_each_member's_sign": {"agree": 4, "disagree": 0}, "on_each_pair's_order": {"agree": 5, "disagree": 0, "too_close_to_tell": 1}, "mean_difference": -4.72, "mean_absolute_difference_as_percent_of_the_mean_size": 6.2, "mean_absolute_difference_in_changes_between_members_as_percent_of_their_mean_size": 8.4}}}, {"quantity": "the path's highest free energy above the separate reactants at 25 °C, in kJ/mol", "methods_and_checks": ["Each cluster is a free molecule, whose name gives the bond that breaks after a dash, or as atoms 1 and 2 of its SMILES, and one step's rate isn't a film's etch rate. The functionals' values are def2-TZVPD single points by PySCF 2.15.1, in SMD water unless another continuum is named, on B3LYP-D4's structures, which a learned potential proposed, and with B3LYP-D4's vibrations. Any CCSD(T) is Psi4 1.11's DLPNO, with MP2's correction to the basis limit and ωB97M-V's solvation. The separate reactants are the cluster alone, and the etchant with its waters, each at 1 mol/L but for water, which is pure. Every method's barrier is along the path whose top is the lowest found by ωB97M-V, though it may start from a minimum beside that path, and every method's highest free energy is on that same path, which needn't be the lowest by the other methods. These calculations missed their check against measurements. ωB97M-V's barriers are 13 kJ/mol (17%) off on average for molecules in water, and order 49 of 53 clearly different pairs rightly, but its differences are about as far off as the measured ones are large. Against films' etch rates it's 27 kJ/mol (30%) off for Si, Ge and their compounds, and 44 (54%) too low for metals' oxides. It orders only 24 of 35 clear pairs of films rightly, and wrongly makes nitride faster than silica in dilute HF, and Ge slower than Si in H₂O₂.", "Water's own path also runs in such a bath, so a barrier above water's doesn't mean that this etchant slows the step."], "members": [{"member": "Si(SiH₃)₂(OH)–H", "ωB97M-V": 36.8, "PBE0-D3(BJ)": 39.5, "r²SCAN-D4": 32.3, "LC-ωPBE-D3(BJ)": 46.1, "CCSD(T)": 48.4, "ωB97M-V in C-PCM": 31.3}, {"member": "Si(GeH₃)₂(OH)–H", "ωB97M-V": 43.1, "PBE0-D3(BJ)": 46.4, "r²SCAN-D4": 39.7, "LC-ωPBE-D3(BJ)": 51.6, "ωB97M-V in C-PCM": 35.3}, {"member": "Ge(SiH₃)₂(OH)–H", "ωB97M-V": 97.1, "PBE0-D3(BJ)": 100.9, "r²SCAN-D4": 93.9, "LC-ωPBE-D3(BJ)": 107.3, "ωB97M-V in C-PCM": 90.2}, {"member": "Ge(GeH₃)₂(OH)–H", "ωB97M-V": 98.5, "PBE0-D3(BJ)": 100.0, "r²SCAN-D4": 93.5, "LC-ωPBE-D3(BJ)": 107.9, "ωB97M-V in C-PCM": 93.9}], "agreement": {"margin": 4.0, "all methods": {"on_each_member's_sign": {"agree": 4, "disagree": 0}, "on_each_pair's_order": {"agree": 4, "disagree": 0, "too_close_to_tell": 2}}, "PBE0-D3(BJ) against ωB97M-V": {"on_each_member's_sign": {"agree": 4, "disagree": 0}, "on_each_pair's_order": {"agree": 5, "disagree": 0, "too_close_to_tell": 1}, "mean_difference": 2.83, "mean_absolute_difference_as_percent_of_the_mean_size": 4.1, "mean_absolute_difference_in_changes_between_members_as_percent_of_their_mean_size": 3.1}, "r²SCAN-D4 against ωB97M-V": {"on_each_member's_sign": {"agree": 4, "disagree": 0}, "on_each_pair's_order": {"agree": 5, "disagree": 0, "too_close_to_tell": 1}, "mean_difference": -4.02, "mean_absolute_difference_as_percent_of_the_mean_size": 5.8, "mean_absolute_difference_in_changes_between_members_as_percent_of_their_mean_size": 2.7}, "LC-ωPBE-D3(BJ) against ωB97M-V": {"on_each_member's_sign": {"agree": 4, "disagree": 0}, "on_each_pair's_order": {"agree": 5, "disagree": 0, "too_close_to_tell": 1}, "mean_difference": 9.35, "mean_absolute_difference_as_percent_of_the_mean_size": 13.6, "mean_absolute_difference_in_changes_between_members_as_percent_of_their_mean_size": 2.2}, "ωB97M-V in C-PCM against ωB97M-V": {"on_each_member's_sign": {"agree": 4, "disagree": 0}, "on_each_pair's_order": {"agree": 4, "disagree": 0, "too_close_to_tell": 2}, "mean_difference": -6.2, "mean_absolute_difference_as_percent_of_the_mean_size": 9.0, "mean_absolute_difference_in_changes_between_members_as_percent_of_their_mean_size": 4.6}}}]}